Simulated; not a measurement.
{"series": "Ordered monolayers: R = ethyl; bare Mo(110); 3.58 molecules per nm²", "what_changes": "the head", "about": "These values are gathered from the members' own records, and the series may have further members that aren't given here. A pair of members is compared in the methods that have both. The methods disagree on it if two put it in opposite orders, each by more than any stated margin, and it's otherwise too close to tell if one is within that margin. Signs are counted likewise. A percentage is null where the mean size is within the margin. Agreement between methods doesn't show that they're right.", "quantities": [{"quantity": "the energy of the equation, per molecule, in eV", "methods_and_checks": ["Plane-wave PAW DFT in VASP 6.6.1, at 0 K with no vibrations. rev-vdW-DF2 relaxed the structures, and r²SCAN+rVV10, optB88-vdW and BEEF-vdW are single points on those. These calculations missed our marks against measured monolayers, as their changes of work function are off by 69 to 87%, mostly too negative, and their energies are unchecked. A second, harder search of 55 random layers found a packing over 0.1 eV lower for 3 of them, by up to 0.3 eV (16%). It moved their changes of work function, which depend strongly on the packing, by about 0.14 eV (12%) on average, and by up to 1.6 eV."], "members": [{"member": "R–COOH → RCOO* + ½ H₂", "note": "A carboxylate has bent over, and binds through its carbon too, with two single C–O bonds. Its dipole is unlike the upright form's.", "rev-vdW-DF2": -2.43, "r²SCAN+rVV10": -2.57, "optB88-vdW": -2.49, "BEEF-vdW": -1.85}, {"member": "R–PO(OH)₂ → RPO₃H* + ½ H₂", "rev-vdW-DF2": -2.79, "r²SCAN+rVV10": -2.98, "optB88-vdW": -2.92, "BEEF-vdW": -2.28}, {"member": "R–SH → RS* + ½ H₂", "rev-vdW-DF2": -2.64, "r²SCAN+rVV10": -2.8, "optB88-vdW": -2.62, "BEEF-vdW": -2.29}], "agreement": {"margin": 0.1, "all methods": {"on_each_member's_sign": {"agree": 3, "disagree": 0}, "on_each_pair's_order": {"agree": 2, "disagree": 0, "too_close_to_tell": 1}}, "r²SCAN+rVV10 against rev-vdW-DF2": {"on_each_member's_sign": {"agree": 3, "disagree": 0}, "on_each_pair's_order": {"agree": 3, "disagree": 0}, "mean_difference": -0.163, "mean_absolute_difference_as_percent_of_the_mean_size": 6.2, "mean_absolute_difference_in_changes_between_members_as_percent_of_their_mean_size": 13.9}, "optB88-vdW against rev-vdW-DF2": {"on_each_member's_sign": {"agree": 3, "disagree": 0}, "on_each_pair's_order": {"agree": 3, "disagree": 0}, "mean_difference": -0.0567, "mean_absolute_difference_as_percent_of_the_mean_size": 2.7, "mean_absolute_difference_in_changes_between_members_as_percent_of_their_mean_size": 41.7}, "BEEF-vdW against rev-vdW-DF2": {"on_each_member's_sign": {"agree": 3, "disagree": 0}, "on_each_pair's_order": {"agree": 2, "disagree": 0, "too_close_to_tell": 1}, "mean_difference": 0.48, "mean_absolute_difference_as_percent_of_the_mean_size": 18.3, "mean_absolute_difference_in_changes_between_members_as_percent_of_their_mean_size": 63.9}}}, {"quantity": "the change of work function, in eV", "methods_and_checks": ["Plane-wave PAW DFT in VASP 6.6.1, at 0 K with no vibrations. rev-vdW-DF2 relaxed the structures, and r²SCAN+rVV10, optB88-vdW and BEEF-vdW are single points on those. These calculations missed our marks against measured monolayers, as their changes of work function are off by 69 to 87%, mostly too negative, and their energies are unchecked. A second, harder search of 55 random layers found a packing over 0.1 eV lower for 3 of them, by up to 0.3 eV (16%). It moved their changes of work function, which depend strongly on the packing, by about 0.14 eV (12%) on average, and by up to 1.6 eV."], "members": [{"member": "R–COOH → RCOO* + ½ H₂", "note": "A carboxylate has bent over, and binds through its carbon too, with two single C–O bonds. Its dipole is unlike the upright form's.", "rev-vdW-DF2": -0.95, "r²SCAN+rVV10": -1.03, "optB88-vdW": -0.9, "BEEF-vdW": -0.76}, {"member": "R–PO(OH)₂ → RPO₃H* + ½ H₂", "rev-vdW-DF2": -2.13, "r²SCAN+rVV10": -2.22, "optB88-vdW": -2.1, "BEEF-vdW": -1.98}, {"member": "R–SH → RS* + ½ H₂", "rev-vdW-DF2": -1.7, "r²SCAN+rVV10": -1.79, "optB88-vdW": -1.68, "BEEF-vdW": -1.52}], "agreement": {"margin": 0.3, "all methods": {"on_each_member's_sign": {"agree": 3, "disagree": 0}, "on_each_pair's_order": {"agree": 3, "disagree": 0}}, "r²SCAN+rVV10 against rev-vdW-DF2": {"on_each_member's_sign": {"agree": 3, "disagree": 0}, "on_each_pair's_order": {"agree": 3, "disagree": 0}, "mean_difference": -0.0867, "mean_absolute_difference_as_percent_of_the_mean_size": 5.4, "mean_absolute_difference_in_changes_between_members_as_percent_of_their_mean_size": 0.8}, "optB88-vdW against rev-vdW-DF2": {"on_each_member's_sign": {"agree": 3, "disagree": 0}, "on_each_pair's_order": {"agree": 3, "disagree": 0}, "mean_difference": 0.0333, "mean_absolute_difference_as_percent_of_the_mean_size": 2.1, "mean_absolute_difference_in_changes_between_members_as_percent_of_their_mean_size": 2.5}, "BEEF-vdW against rev-vdW-DF2": {"on_each_member's_sign": {"agree": 3, "disagree": 0}, "on_each_pair's_order": {"agree": 3, "disagree": 0}, "mean_difference": 0.173, "mean_absolute_difference_as_percent_of_the_mean_size": 10.9, "mean_absolute_difference_in_changes_between_members_as_percent_of_their_mean_size": 3.4}}}]}